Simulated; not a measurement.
{"series": "Guests on sites of Si at the antiphase boundary on (1 1 0) in zinc-blende SiC", "what_changes": "the guest", "about": "These values are gathered from the members' own records, and the series may have further members that aren't given here. A pair of members is compared in the methods that have both. The methods disagree on it if two put it in opposite orders, each by more than any stated margin, and it's otherwise too close to tell if one is within that margin. Signs are counted likewise. A percentage is null where the mean size is within the margin. Agreement between methods doesn't show that they're right.", "quantities": [{"quantity": "the segregation energy on the site nearest the fault's middle, in eV", "methods_and_checks": ["Each energy is against a site far from the fault, and is negative where the fault binds the guest. r²SCAN relaxed a member in our DFT code, with plane waves and PAW, and any other functional is a single point on that structure, scaled to its own volume but for HSE06 and TASK. No segregation energy has been checked against a measurement."], "members": [{"member": "B on a site of Si, at a charge of −1", "note": "The two farthest sites differ by 0.039 eV, or 6% of the largest energy near the fault, so the reference is that uncertain.", "r2SCAN": -0.657, "HSE06": -0.649, "PBEsol": -0.617}, {"member": "C on a site of Si, neutral", "note": "The two farthest sites differ by 0.097 eV, or 5% of the largest energy near the fault, so the reference is that uncertain.", "r2SCAN": -1.769, "HSE06": -1.705, "PBEsol": -1.584}, {"member": "N on a site of Si, at a charge of +1", "note": "The two farthest sites differ by 0.129 eV, or 4% of the largest energy near the fault, so the reference is that uncertain.", "r2SCAN": -2.977, "HSE06": -2.895, "PBEsol": -2.737}, {"member": "O on a site of Si, neutral", "note": "Though O has no moment, these aren't closed shells, as two carbon atoms beside it carry opposite moments of about 0.5 μB.", "r2SCAN": -4.22, "HSE06": -4.221, "PBEsol": -4.066}, {"member": "Al on a site of Si, at a charge of −1", "note": "The two farthest sites differ by 0.054 eV, or 8% of the largest energy near the fault, so the reference is that uncertain.", "r2SCAN": 0.645, "HSE06": 0.591, "PBEsol": 0.518}, {"member": "P on a site of Si, at a charge of +1", "note": "The two farthest sites differ by 0.043 eV, or 5% of the largest energy near the fault, so the reference is that uncertain.", "r2SCAN": -0.782, "HSE06": -0.739, "PBEsol": -0.682}, {"member": "S on a site of Si, neutral", "r2SCAN": -1.891, "HSE06": -1.886, "PBEsol": -1.807}, {"member": "Sc on a site of Si, at a charge of −1", "note": "The two farthest sites differ by 0.118 eV, or 15% of the largest energy near the fault, so the reference is that uncertain.", "r2SCAN": 0.792, "HSE06": 0.778, "PBEsol": 0.55}, {"member": "Ti on a site of Si, neutral", "note": "The two farthest sites differ by 0.046 eV, or 11% of the largest energy near the fault, so the reference is that uncertain.", "r2SCAN": 0.424, "HSE06": 0.403, "PBEsol": 0.332}, {"member": "V on a site of Si, at a charge of +1", "r2SCAN": -0.119, "HSE06": -0.2, "PBEsol": -0.097}, {"member": "Ga on a site of Si, at a charge of −1", "note": "The two farthest sites differ by 0.061 eV, or 38% of the largest energy near the fault, so the reference is that uncertain.", "r2SCAN": 0.159, "HSE06": 0.164, "PBEsol": 0.072}, {"member": "Ge on a site of Si, neutral", "note": "The two farthest sites differ by 0.028 eV, or 8% of the largest energy near the fault, so the reference is that uncertain.", "r2SCAN": -0.332, "HSE06": -0.303, "PBEsol": -0.328}, {"member": "As on a site of Si, at a charge of +1", "r2SCAN": -0.988, "HSE06": -0.937, "PBEsol": -0.915}, {"member": "Se on a site of Si, neutral", "note": "The two farthest sites differ by 0.044 eV, or 2% of the largest energy near the fault, so the reference is that uncertain. At some sites the cell has almost no gap, so a level is partly filled, and the guest needn't have the cell's charge. ", "r2SCAN": -1.994, "HSE06": -2.08, "PBEsol": -1.848}, {"member": "Zr on a site of Si, neutral", "note": "The two farthest sites differ by 0.107 eV, or 18% of the largest energy near the fault, so the reference is that uncertain.", "r2SCAN": 0.372, "HSE06": 0.347, "PBEsol": 0.124}, {"member": "In on a site of Si, at a charge of −1", "note": "The two farthest sites differ by 0.119 eV, or 34% of the largest energy near the fault, so the reference is that uncertain.", "r2SCAN": 0.35, "HSE06": 0.328, "PBEsol": 0.201}, {"member": "Sn on a site of Si, neutral", "note": "The two farthest sites differ by 0.091 eV, or 43% of the largest energy near the fault, so the reference is that uncertain.", "r2SCAN": -0.024, "HSE06": -0.029, "PBEsol": -0.091}, {"member": "Sb on a site of Si, at a charge of +1", "note": "The two farthest sites differ by 0.062 eV, or 11% of the largest energy near the fault, so the reference is that uncertain.", "r2SCAN": -0.556, "HSE06": -0.542, "PBEsol": -0.563}, {"member": "Te on a site of Si, neutral", "note": "In HSE06 our DFT code warned of gap_may_close. That is a numerical caution on a cell with little or no gap, and not a finding. The two farthest sites differ by 0.042 eV, or 3% of the largest energy near the fault, so the reference is that uncertain. At some sites the cell has almost no gap, so a level is partly filled, and the guest needn't have the cell's charge. ", "r2SCAN": -1.22, "HSE06": -1.184, "PBEsol": -1.287}, {"member": "Hf on a site of Si, neutral", "note": "The two farthest sites differ by 0.098 eV, or 14% of the largest energy near the fault, so the reference is that uncertain.", "r2SCAN": 0.693, "HSE06": 0.68, "PBEsol": 0.536}, {"member": "Tl on a site of Si, at a charge of −1", "note": "The two farthest sites differ by 0.134 eV, or 41% of the largest energy near the fault, so the reference is that uncertain.", "r2SCAN": 0.022, "HSE06": 0.027, "PBEsol": -0.086, "r2SCAN in VASP": 0.015}, {"member": "Pb on a site of Si, neutral", "note": "The two farthest sites differ by 0.115 eV, or 34% of the largest energy near the fault, so the reference is that uncertain.", "r2SCAN": -0.282, "HSE06": -0.279, "PBEsol": -0.329}, {"member": "Bi on a site of Si, at a charge of +1", "note": "The two farthest sites differ by 0.093 eV, or 12% of the largest energy near the fault, so the reference is that uncertain.", "r2SCAN": -0.754, "HSE06": -0.749, "PBEsol": -0.758}], "agreement": {"margin": 0.01, "all methods": {"on_each_member's_sign": {"agree": 22, "disagree": 1}, "on_each_pair's_order": {"agree": 248, "disagree": 2, "too_close_to_tell": 3}}, "HSE06 against r2SCAN": {"on_each_member's_sign": {"agree": 23, "disagree": 0}, "on_each_pair's_order": {"agree": 252, "disagree": 0, "too_close_to_tell": 1}, "mean_difference": 0.00122, "mean_absolute_difference_as_percent_of_the_mean_size": 3.1, "mean_absolute_difference_in_changes_between_members_as_percent_of_their_mean_size": 3.4}, "PBEsol against r2SCAN": {"on_each_member's_sign": {"agree": 22, "disagree": 1}, "on_each_pair's_order": {"agree": 248, "disagree": 2, "too_close_to_tell": 3}, "mean_difference": -0.0154, "mean_absolute_difference_as_percent_of_the_mean_size": 11.1, "mean_absolute_difference_in_changes_between_members_as_percent_of_their_mean_size": 11.3}}}, {"quantity": "the segregation energy on the next site, 2.3 Å from the fault's middle, in eV", "methods_and_checks": ["Each energy is against a site far from the fault, and is negative where the fault binds the guest. r²SCAN relaxed a member in our DFT code, with plane waves and PAW, and any other functional is a single point on that structure, scaled to its own volume but for HSE06 and TASK. No segregation energy has been checked against a measurement."], "members": [{"member": "B on a site of Si, at a charge of −1", "note": "The two farthest sites differ by 0.039 eV, or 6% of the largest energy near the fault, so the reference is that uncertain.", "r2SCAN": 0.041, "HSE06": 0.049, "PBEsol": 0.042}, {"member": "C on a site of Si, neutral", "note": "The two farthest sites differ by 0.097 eV, or 5% of the largest energy near the fault, so the reference is that uncertain.", "r2SCAN": -0.03, "HSE06": -0.006, "PBEsol": -0.028}, {"member": "N on a site of Si, at a charge of +1", "note": "The two farthest sites differ by 0.129 eV, or 4% of the largest energy near the fault, so the reference is that uncertain.", "r2SCAN": -0.761, "HSE06": -0.6, "PBEsol": -0.69}, {"member": "O on a site of Si, neutral", "note": "Though O has no moment, these aren't closed shells, as two carbon atoms beside it carry opposite moments of about 0.5 μB.", "r2SCAN": -1.097, "HSE06": -1.098, "PBEsol": -1.227}, {"member": "Al on a site of Si, at a charge of −1", "note": "The two farthest sites differ by 0.054 eV, or 8% of the largest energy near the fault, so the reference is that uncertain.", "r2SCAN": -0.045, "HSE06": -0.05, "PBEsol": -0.049}, {"member": "P on a site of Si, at a charge of +1", "note": "The two farthest sites differ by 0.043 eV, or 5% of the largest energy near the fault, so the reference is that uncertain.", "r2SCAN": 0.007, "HSE06": 0.017, "PBEsol": 0.006}, {"member": "S on a site of Si, neutral", "r2SCAN": -1.065, "HSE06": -1.047, "PBEsol": -1.108}, {"member": "Sc on a site of Si, at a charge of −1", "note": "The two farthest sites differ by 0.118 eV, or 15% of the largest energy near the fault, so the reference is that uncertain.", "r2SCAN": -0.488, "HSE06": -0.45, "PBEsol": -0.51}, {"member": "Ti on a site of Si, neutral", "note": "The two farthest sites differ by 0.046 eV, or 11% of the largest energy near the fault, so the reference is that uncertain.", "r2SCAN": -0.366, "HSE06": -0.328, "PBEsol": -0.368}, {"member": "V on a site of Si, at a charge of +1", "r2SCAN": -0.412, "HSE06": -0.355, "PBEsol": -0.413}, {"member": "Ga on a site of Si, at a charge of −1", "note": "The two farthest sites differ by 0.061 eV, or 38% of the largest energy near the fault, so the reference is that uncertain.", "r2SCAN": -0.076, "HSE06": -0.081, "PBEsol": -0.072}, {"member": "Ge on a site of Si, neutral", "note": "The two farthest sites differ by 0.028 eV, or 8% of the largest energy near the fault, so the reference is that uncertain.", "r2SCAN": -0.076, "HSE06": -0.074, "PBEsol": -0.07}, {"member": "As on a site of Si, at a charge of +1", "r2SCAN": -0.108, "HSE06": -0.093, "PBEsol": -0.103}, {"member": "Se on a site of Si, neutral", "note": "The two farthest sites differ by 0.044 eV, or 2% of the largest energy near the fault, so the reference is that uncertain. At some sites the cell has almost no gap, so a level is partly filled, and the guest needn't have the cell's charge. ", "r2SCAN": -1.317, "HSE06": -1.379, "PBEsol": -1.26}, {"member": "Zr on a site of Si, neutral", "note": "The two farthest sites differ by 0.107 eV, or 18% of the largest energy near the fault, so the reference is that uncertain.", "r2SCAN": -0.584, "HSE06": -0.543, "PBEsol": -0.584}, {"member": "In on a site of Si, at a charge of −1", "note": "The two farthest sites differ by 0.119 eV, or 34% of the largest energy near the fault, so the reference is that uncertain.", "r2SCAN": -0.245, "HSE06": -0.241, "PBEsol": -0.232}, {"member": "Sn on a site of Si, neutral", "note": "The two farthest sites differ by 0.091 eV, or 43% of the largest energy near the fault, so the reference is that uncertain.", "r2SCAN": -0.213, "HSE06": -0.208, "PBEsol": -0.199}, {"member": "Sb on a site of Si, at a charge of +1", "note": "The two farthest sites differ by 0.062 eV, or 11% of the largest energy near the fault, so the reference is that uncertain.", "r2SCAN": -0.221, "HSE06": -0.208, "PBEsol": -0.21}, {"member": "Te on a site of Si, neutral", "note": "In HSE06 our DFT code warned of gap_may_close. That is a numerical caution on a cell with little or no gap, and not a finding. The two farthest sites differ by 0.042 eV, or 3% of the largest energy near the fault, so the reference is that uncertain. At some sites the cell has almost no gap, so a level is partly filled, and the guest needn't have the cell's charge. ", "r2SCAN": -1.023, "HSE06": -1.029, "PBEsol": -0.991}, {"member": "Hf on a site of Si, neutral", "note": "The two farthest sites differ by 0.098 eV, or 14% of the largest energy near the fault, so the reference is that uncertain.", "r2SCAN": -0.488, "HSE06": -0.467, "PBEsol": -0.495}, {"member": "Tl on a site of Si, at a charge of −1", "note": "The two farthest sites differ by 0.134 eV, or 41% of the largest energy near the fault, so the reference is that uncertain.", "r2SCAN": -0.324, "HSE06": -0.308, "PBEsol": -0.304, "r2SCAN in VASP": -0.326}, {"member": "Pb on a site of Si, neutral", "note": "The two farthest sites differ by 0.115 eV, or 34% of the largest energy near the fault, so the reference is that uncertain.", "r2SCAN": -0.336, "HSE06": -0.315, "PBEsol": -0.312}, {"member": "Bi on a site of Si, at a charge of +1", "note": "The two farthest sites differ by 0.093 eV, or 12% of the largest energy near the fault, so the reference is that uncertain.", "r2SCAN": -0.4, "HSE06": -0.363, "PBEsol": -0.381}], "agreement": {"margin": 0.01, "all methods": {"on_each_member's_sign": {"agree": 21, "disagree": 0, "too_close_to_tell": 2}, "on_each_pair's_order": {"agree": 248, "disagree": 1, "too_close_to_tell": 4}}, "HSE06 against r2SCAN": {"on_each_member's_sign": {"agree": 21, "disagree": 0, "too_close_to_tell": 2}, "on_each_pair's_order": {"agree": 248, "disagree": 0, "too_close_to_tell": 5}, "mean_difference": 0.0196, "mean_absolute_difference_as_percent_of_the_mean_size": 6.3, "mean_absolute_difference_in_changes_between_members_as_percent_of_their_mean_size": 8.3}, "PBEsol against r2SCAN": {"on_each_member's_sign": {"agree": 22, "disagree": 0, "too_close_to_tell": 1}, "on_each_pair's_order": {"agree": 249, "disagree": 0, "too_close_to_tell": 4}, "mean_difference": 0.003, "mean_absolute_difference_as_percent_of_the_mean_size": 5.0, "mean_absolute_difference_in_changes_between_members_as_percent_of_their_mean_size": 8.0}}}]}